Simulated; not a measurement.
{"material": "amorphous Si₇₀Al₁₆La₁₄ oxynitride with 40% N", "family": "silicate, aluminate and oxynitride glasses", "design": {"Al": 16, "Mg": 0, "Sr": 0, "La": 14, "Y": 0, "Sc": 0, "Ta": 0, "Ti": 0, "nitrogen": 40}, "nominal_atomic_percent": {"Si": 27.54, "Al": 6.29, "La": 5.51, "O": 36.39, "N": 24.26}, "method": "One small cell of this glass, which a learned potential quenched from the melt. r²SCAN in the DFT code relaxed the atoms without spin, in a cell whose volume the potential had set, and HSE06 was run on the result. A gap lies between a cell's highest filled and lowest empty levels at Γ, so tail and defect states count. The formation energy is from the elements' crystals and O₂ and N₂ molecules, with no correction. The quench is many orders of magnitude faster than any real melt's, and the glass has no hydrogen or pores, so a deposited film may be denser or lighter. This composition may crystallise, unmix or lose nitrogen when it is really melted.", "check_against_measurements": "None of these values has been checked against measurements.", "atoms_in_the_cell": {"Al": 5, "La": 4, "N": 19, "O": 29, "Si": 22}, "shows_crystalline_order": false, "formation_energy_ev_per_atom": -2.264, "r2scan_gap_ev": 3.285, "hse06_gap_ev": 4.671, "relaxation": {"converged": true, "steps": 8, "energy_change_ev": -0.117, "largest_force_left_ev_per_angstrom": 0.012}, "structure_from_the_learned_potential": {"cubic_cell_side_angstrom": 10.059, "positions_angstrom": {"Al": [[1.631, 3.067, 4.628], [3.616, 8.24, 1.41], [1.284, 5.698, 6.585], [5.489, 6.259, 5.959], [2.307, 9.528, 9.17]], "La": [[9.253, 8.318, 8.349], [7.087, 4.548, 3.523], [5.164, 1.454, 9.914], [1.382, 6.05, 3.151]], "N": [[4.128, 5.681, 7.179], [0.078, 3.119, 0.35], [4.148, 4.08, 9.593], [6.513, 9.307, 9.264], [0.469, 9.484, 6.662], [5.156, 8.04, 6.81], [0.189, 0.877, 2.185], [7.091, 5.34, 5.781], [5.318, 9.458, 4.273], [1.755, 4.619, 8.127], [2.561, 8.079, 8.017], [3.026, 9.956, 5.964], [7.584, 2.129, 9.656], [5.487, 0.475, 6.902], [5.408, 8.286, 1.796], [7.686, 7.215, 0.699], [3.869, 2.723, 6.92], [8.274, 2.756, 2.459], [5.114, 1.625, 2.295]], "O": [[1.796, 7.249, 5.622], [1.473, 4.713, 5.144], [9.369, 1.322, 4.714], [3.401, 6.466, 1.428], [9.091, 5.89, 2.765], [8.752, 3.943, 7.713], [0.804, 9.291, 0.062], [7.375, 7.643, 3.439], [2.092, 8.653, 2.294], [9.673, 8.337, 2.284], [7.577, 6.107, 8.404], [3.626, 9.542, 0.213], [0.915, 3.377, 3.033], [5.144, 6.711, 4.235], [4.966, 7.186, 9.412], [1.285, 1.966, 6.095], [2.371, 1.034, 8.394], [9.783, 5.761, 9.714], [2.546, 2.069, 1.473], [8.904, 1.406, 7.324], [7.463, 0.404, 3.208], [7.661, 4.544, 0.704], [9.624, 6.193, 6.819], [6.547, 2.829, 7.335], [1.846, 4.824, 0.824], [5.938, 2.102, 4.82], [7.733, 8.839, 6.881], [3.986, 4.134, 2.274], [3.144, 2.397, 4.1]], "Si": [[5.772, 8.009, 3.422], [3.512, 4.268, 8.009], [1.929, 8.66, 6.454], [8.145, 5.808, 9.91], [2.713, 1.405, 6.864], [8.214, 5.353, 7.024], [3.517, 4.907, 0.857], [8.434, 7.304, 2.278], [6.355, 9.196, 7.594], [4.093, 7.214, 7.987], [0.734, 9.383, 1.716], [3.713, 2.507, 2.594], [8.403, 3.013, 0.769], [0.935, 2.401, 1.704], [6.132, 8.039, 0.258], [5.445, 2.119, 6.421], [9.949, 0.916, 6.181], [5.933, 0.899, 3.583], [0.849, 4.496, 9.605], [4.644, 9.452, 5.827], [7.981, 2.534, 8.077], [8.823, 1.311, 3.143]]}}, "structure_relaxed_by_dft": {"cubic_cell_side_angstrom": 10.059, "positions_angstrom": {"Al": [[1.652, 3.068, 4.637], [3.603, 8.241, 1.399], [1.292, 5.709, 6.603], [5.484, 6.265, 5.964], [2.302, 9.529, 9.172]], "La": [[9.18, 8.387, 8.365], [7.139, 4.64, 3.519], [5.167, 1.452, 9.879], [1.461, 6.037, 3.156]], "N": [[4.126, 5.671, 7.179], [0.077, 3.134, 0.372], [4.143, 4.059, 9.599], [6.569, 9.236, 9.238], [0.453, 9.475, 6.647], [5.139, 8.034, 6.81], [0.184, 0.901, 2.211], [7.088, 5.347, 5.789], [5.321, 9.444, 4.273], [1.759, 4.625, 8.132], [2.536, 8.069, 8.019], [3.02, 9.936, 5.969], [7.596, 2.129, 9.654], [5.482, 0.459, 6.911], [5.398, 8.27, 1.792], [7.666, 7.189, 0.716], [3.878, 2.71, 6.936], [8.269, 2.78, 2.47], [5.103, 1.606, 2.29]], "O": [[1.819, 7.24, 5.607], [1.517, 4.712, 5.162], [9.335, 1.36, 4.728], [3.418, 6.457, 1.458], [9.158, 5.933, 2.738], [8.75, 3.949, 7.708], [0.802, 9.338, 0.064], [7.364, 7.581, 3.435], [2.078, 8.642, 2.287], [9.621, 8.411, 2.246], [7.595, 6.134, 8.402], [3.625, 9.53, 0.206], [0.921, 3.401, 3.057], [5.128, 6.708, 4.235], [4.919, 7.181, 9.419], [1.292, 1.96, 6.095], [2.402, 1.032, 8.402], [9.799, 5.763, 9.698], [2.528, 2.076, 1.482], [8.916, 1.407, 7.331], [7.46, 0.408, 3.207], [7.679, 4.529, 0.672], [9.632, 6.196, 6.807], [6.554, 2.812, 7.335], [1.85, 4.828, 0.826], [5.918, 2.07, 4.829], [7.715, 8.835, 6.814], [3.959, 4.125, 2.28], [3.142, 2.378, 4.097]], "Si": [[5.769, 7.999, 3.42], [3.506, 4.262, 8.021], [1.911, 8.648, 6.454], [8.167, 5.81, 9.904], [2.72, 1.387, 6.87], [8.224, 5.371, 7.027], [3.515, 4.896, 0.862], [8.447, 7.323, 2.269], [6.356, 9.174, 7.573], [4.064, 7.209, 7.986], [0.735, 9.408, 1.709], [3.707, 2.494, 2.595], [8.411, 3.009, 0.775], [0.931, 2.427, 1.72], [6.115, 8.007, 0.253], [5.453, 2.095, 6.429], [9.945, 0.914, 6.175], [5.924, 0.893, 3.583], [0.85, 4.499, 9.612], [4.638, 9.446, 5.835], [7.992, 2.538, 8.076], [8.813, 1.329, 3.152]]}}, "run_times": ["a learned potential's quench at 7 K/ps in LAMMPS, 4 melts to a run, 4 runs (399 atoms): 4,618 to 5,769 s each on 4 vCPUs (AMD EPYC).", "a learned potential's quench of 6 small cells in LAMMPS (79 atoms): 244 s on 4 vCPUs (AMD EPYC).", "r²SCAN relaxation, 6 runs (79 to 81 atoms): 35 to 121 s each on 16 vCPUs (AMD EPYC, Intel Xeon).", "r²SCAN single point, 6 runs (79 to 81 atoms): 6 to 18 s each on 16 vCPUs (AMD EPYC, Intel Xeon).", "HSE06 single point, 6 runs (79 to 81 atoms): 13 to 30 s each on 16 vCPUs (AMD EPYC)."]}